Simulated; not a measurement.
{"series": "OH replaced by X (1.0 per nm², or 1/6 for each (1×1) cell of the unreconstructed face), on GaN(10-10), with one OH on each top Ga and one H on each top N", "what_changes": "the halogen X", "about": "These values are gathered from the members' own records, and the series may have further members that aren't given here. A pair of members is compared in the methods that have both. The methods disagree on it if two put it in opposite orders, each by more than any stated margin, and it's otherwise too close to tell if one is within that margin. Signs are counted likewise. A percentage is null where the mean size is within the margin. Agreement between methods doesn't show that they're right.", "quantities": [{"quantity": "the mean energy of OH(surface) + HX(g) → X(surface) + H₂O(g), in eV", "methods_and_checks": ["r²SCAN+rVV10, on the lowest structures that a search on learned potentials and DFT's relaxations found. A mean or a change counts from the starting surface. RPBE, rev-vdW-DF2 and HSE06 are single points on the r²SCAN+rVV10 structures and lattice, and of those only rev-vdW-DF2 has dispersion. The cell keeps the untreated lattice, so a modified layer can be strained. Energies have no zero-point, thermal or spin–orbit terms, and none is a barrier. These values haven't been checked against measurements."], "members": [{"member": "F", "note": "The added atoms lie on the surface, and break none of its back bonds.", "r²SCAN+rVV10": -0.26, "RPBE": -0.31, "rev-vdW-DF2": -0.22, "HSE06": -0.28}, {"member": "Cl", "note": "The added atoms lie on the surface, and break none of its back bonds.", "r²SCAN+rVV10": -0.57, "RPBE": -0.45, "rev-vdW-DF2": -0.53, "HSE06": -0.55}, {"member": "Br", "note": "The added atoms lie on the surface, and break none of its back bonds.", "r²SCAN+rVV10": -0.69, "RPBE": -0.53, "rev-vdW-DF2": -0.65, "HSE06": -0.64}], "agreement": {"margin": 0.03, "all methods": {"on_each_member's_sign": {"agree": 3, "disagree": 0}, "on_each_pair's_order": {"agree": 3, "disagree": 0}}, "RPBE against r²SCAN+rVV10": {"on_each_member's_sign": {"agree": 3, "disagree": 0}, "on_each_pair's_order": {"agree": 3, "disagree": 0}, "mean_difference": 0.0767, "mean_absolute_difference_as_percent_of_the_mean_size": 21.7, "mean_absolute_difference_in_changes_between_members_as_percent_of_their_mean_size": 48.8}, "rev-vdW-DF2 against r²SCAN+rVV10": {"on_each_member's_sign": {"agree": 3, "disagree": 0}, "on_each_pair's_order": {"agree": 3, "disagree": 0}, "mean_difference": 0.04, "mean_absolute_difference_as_percent_of_the_mean_size": 7.9, "mean_absolute_difference_in_changes_between_members_as_percent_of_their_mean_size": 0.0}, "HSE06 against r²SCAN+rVV10": {"on_each_member's_sign": {"agree": 3, "disagree": 0}, "on_each_pair's_order": {"agree": 3, "disagree": 0}, "mean_difference": 0.0167, "mean_absolute_difference_as_percent_of_the_mean_size": 5.9, "mean_absolute_difference_in_changes_between_members_as_percent_of_their_mean_size": 16.3}}}, {"quantity": "the rise of the vacuum level over the slab's inside, in eV", "methods_and_checks": ["r²SCAN+rVV10, on the lowest structures that a search on learned potentials and DFT's relaxations found. A mean or a change counts from the starting surface. RPBE, rev-vdW-DF2 and HSE06 are single points on the r²SCAN+rVV10 structures and lattice, and of those only rev-vdW-DF2 has dispersion. The cell keeps the untreated lattice, so a modified layer can be strained. Energies have no zero-point, thermal or spin–orbit terms, and none is a barrier. These values haven't been checked against measurements."], "members": [{"member": "F", "r²SCAN+rVV10": 0.22, "RPBE": 0.21, "rev-vdW-DF2": 0.22, "HSE06": 0.23}, {"member": "Cl", "r²SCAN+rVV10": 0.26, "RPBE": 0.26, "rev-vdW-DF2": 0.25, "HSE06": 0.26}, {"member": "Br", "r²SCAN+rVV10": 0.27, "RPBE": 0.27, "rev-vdW-DF2": 0.26, "HSE06": 0.27}], "agreement": {"margin": 0.03, "all methods": {"on_each_member's_sign": {"agree": 3, "disagree": 0}, "on_each_pair's_order": {"agree": 1, "disagree": 0, "too_close_to_tell": 2}}, "RPBE against r²SCAN+rVV10": {"on_each_member's_sign": {"agree": 3, "disagree": 0}, "on_each_pair's_order": {"agree": 2, "disagree": 0, "too_close_to_tell": 1}, "mean_difference": -0.00333, "mean_absolute_difference_as_percent_of_the_mean_size": 1.3, "mean_absolute_difference_in_changes_between_members_as_percent_of_their_mean_size": 20.0}, "rev-vdW-DF2 against r²SCAN+rVV10": {"on_each_member's_sign": {"agree": 3, "disagree": 0}, "on_each_pair's_order": {"agree": 1, "disagree": 0, "too_close_to_tell": 2}, "mean_difference": -0.00667, "mean_absolute_difference_as_percent_of_the_mean_size": 2.7, "mean_absolute_difference_in_changes_between_members_as_percent_of_their_mean_size": 20.0}, "HSE06 against r²SCAN+rVV10": {"on_each_member's_sign": {"agree": 3, "disagree": 0}, "on_each_pair's_order": {"agree": 1, "disagree": 0, "too_close_to_tell": 2}, "mean_difference": 0.00333, "mean_absolute_difference_as_percent_of_the_mean_size": 1.3, "mean_absolute_difference_in_changes_between_members_as_percent_of_their_mean_size": 20.0}}}]}